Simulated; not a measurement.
{"subject": "a clean grain boundary", "material": "TaN (WC type)", "boundary": "(20-25) twin boundary", "method": "Plane-wave PAW DFT in our DFT code, at 0 K, without vibrations or spin–orbit coupling. The cell is a periodic bicrystal of 92 atoms, with two equivalent boundaries about 13 Å apart. r²SCAN relaxed its atoms (to 0.01 eV/Å, from a shaken start in place of the program's test for saddles) and its third vector, with the other two held at r²SCAN's bulk lattice. The boundary's energy is the bicrystal's excess over the perfect crystal, on the same k-points in the plane. The work of separation is the energy to part one boundary into two faces in 2 times its repeat, so it has no plastic work and no larger reconstruction. The faces are as the cut leaves them, and may keep part of the boundary. They may also be rough, or rebuild within that repeat as they relax. r²SCAN relaxed the faces on a coarser mesh, and their energy is on one as fine as the bicrystal's. Wherever its k-points in the plane aren't the bicrystal's, the work counts from a further single point of the bicrystal on them. The values in PBEsol and RPBE are single points on r²SCAN's structures, scaled evenly to each method's own bulk volume. The bicrystal's mesh has 88 k-points, a Gaussian smearing of 0.15 eV is extrapolated to none, and the smooth cutoff's middle is 510 eV in r²SCAN, 480 eV in PBEsol and 480 eV in RPBE. The search for lower electronic states was on for these energies.", "search": "Potentials only proposed the structures. 3,168 trials, many with annealing, varied the grains' slide and the boundary's number of atoms, in repeats of up to 2 coincidence cells, at the crystal's own composition. Most ran on the learned potential NEP89, and the learned potential PET-MAD ranked the best. The first two searches, which were independent, ended on the same energy. r²SCAN relaxed 4 candidates, and this is the lowest that ended soundly, or the simplest within 0.003 J/m² plus 0.7% of it. The cut is the weaker in r²SCAN of the two weakest that the potential found in 716 trials, in the boundary's own repeat and a larger one. It tried flat and wavy cuts, and others from annealing which side each atom goes to, on a fitted count of broken bonds.", "lab_check": "Our energies of conducting compounds' boundaries have no lab check, as we found no usable measurement.", "our_tests": "These are of samples from all our crystals. Of 62 boundaries searched again, about three times as long and from other seeds, 4 fell by 3 to 5% in energy and no other by over 1%. In 30, grains 1.7 times as thick changed the energy by 1.3% on average (at most 6.5%), and the excess volume by 0.03 Å (10% of its mean). Relaxing 13 again, with no symmetry and the program's own tolerances and test for saddles, left 12 within 0.5%, while one grain of the other transformed. On six, VASP's r²SCAN was within 3% of our DFT code's in the work of separation, and in the energy within 4%, or 0.003 J/m² for a twin of 0.02.", "doubts": ["Its work of separation is an upper bound, as a larger repeat or a further search may find a weaker cut."], "geometry": {"relation": "The upper grain is the lower one turned by 180° about the boundary's normal.", "disorientation_deg": 76, "lower_grain's_directions": {"x": "[1-210]", "y": "[50-5-4]"}, "r²SCAN_lattice_constants_A": [2.937, 2.937, 2.885], "in_series": ["twins by 180° on planes through [1-210], at 49° (twice the plane's angle to (0001))"]}, "boundary_energy_J_m2": {"r²SCAN": 2.211, "PBEsol": 2.229, "RPBE": 1.856}, "work_of_separation_J_m2": {"r²SCAN": 4.56, "PBEsol": 4.85, "RPBE": 3.7}, "agreement": "The methods agree on the sign of the boundary's energy, and span 17% of r²SCAN's value. The methods agree on the sign of the work of separation, and span 25% of r²SCAN's value.", "r²SCAN_plain_faces": {"about": "r²SCAN relaxed the perfect crystal's slab, 14 Å thick or more and in its smallest repeat, at the flat cut on this plane that the potential found weakest. Where the grains' planes differ, it's the mean of their two slabs. The work to those faces is the work of that cleaving less the boundary's energy.", "work_of_cleaving_the_perfect_crystal_J_m2": 7.18, "work_of_separation_to_those_faces_J_m2": 4.97}, "r²SCAN_form": {"about": "A bond joins unlike atoms within 2.78 Å, so any between like atoms go uncounted. An atom is disturbed if its nearest shells, of twelve or more atoms, lie, as a root mean square, over a tenth of the shortest bond from their places in either grain. A hole's radius is the distance from its middle to the nearest nucleus. Counts are for one boundary.", "excess_volume_A3_per_A2": 0.46, "repeat_in_coincidence_cells": 1, "repeat's_area_A2": 41.0, "the_boundary's_plane_is": "no mirror or glide plane", "disturbed_atoms_per_nm2": 48.8, "net_bonds_missing_per_nm2": 17.1, "bonds_cut_in_separation_per_nm2": 20.7, "shortest_distances_A": {"bicrystal": {"N–N": 2.48, "N–Ta": 2.08, "Ta–Ta": 2.78}, "bulk": {"N–N": 2.88, "N–Ta": 2.23, "Ta–Ta": 2.88}}, "roomiest_hole's_radius_A": {"bicrystal": 2.19, "bulk": 1.84}}, "r²SCAN_sites": {"about": "The 12 most disturbed of the boundary's unlike sites, and then the bulk's.", "columns": ["element", "height_over_the_boundary_A", "in_each_repeat", "bonds", "shortest_bond_A", "mean_bond_A", "voronoi_volume_A3", "bader_charge_e"], "rows": [["Ta", -0.55, 1, 5, 2.14, 2.16, 13.0, 1.97], ["N", -0.92, 1, 5, 2.09, 2.17, 11.8, -1.65], ["Ta", 0.86, 1, 4, 2.09, 2.22, 14.1, 1.35], ["N", 1.11, 1, 6, 2.18, 2.29, 12.2, -1.68], ["Ta", -1.73, 1, 5, 2.1, 2.17, 12.4, 1.48], ["Ta", 1.34, 1, 6, 2.17, 2.24, 11.4, 1.95], ["N", -1.48, 1, 5, 2.08, 2.14, 10.7, -1.67], ["Ta", -0.09, 1, 5, 2.18, 2.24, 12.0, 1.48], ["Ta", 2.0, 1, 4, 2.16, 2.23, 13.0, 1.01], ["N", -0.17, 1, 5, 2.19, 2.21, 12.1, -1.68], ["N", 0.92, 1, 5, 2.13, 2.17, 11.4, -1.69], ["N", -2.49, 1, 5, 2.14, 2.15, 11.2, -1.69], ["Ta", "bulk", null, 6, 2.23, 2.23, 10.8, 1.66], ["N", "bulk", null, 6, 2.23, 2.23, 10.8, -1.66]]}, "r²SCAN_other_forms": [{"repeat_in_coincidence_cells": 1, "boundary_energy_J_m2": 2.362, "excess_volume_A3_per_A2": 0.48}, {"repeat_in_coincidence_cells": 1, "boundary_energy_J_m2": 2.411, "excess_volume_A3_per_A2": 0.4}], "r²SCAN_structure": {"about": "The relaxed bicrystal, in Cartesian Å. One boundary lies at z = 12.54, and the other at about 0.", "cell": [[2.937, 0.0, 0.0], [1.468, 13.963, 0.0], [0.0, 0.0, 25.084]], "atoms": ["Ta 3.67 13.41 0.86", "N 3.67 9.69 0.92", "N 0.73 3.93 1.11", "Ta 3.67 7.48 1.34", "N 2.20 12.10 1.96", "Ta 0.73 1.75 2.00", "Ta 2.20 9.93 2.45", "N 2.20 6.34 2.46", "Ta 2.20 4.20 2.80", "N 2.20 0.39 2.93", "N 3.67 8.59 3.43", "Ta 3.67 12.24 3.53", "N 0.73 2.82 3.88", "Ta 0.73 6.48 4.02", "N 2.20 10.89 4.50", "Ta 0.73 0.61 4.56", "N 2.20 5.11 4.94", "Ta 2.20 8.78 5.11", "Ta 2.20 2.98 5.52", "N 3.67 13.21 5.53", "N 3.67 7.42 6.07", "Ta 3.67 11.08 6.17", "N 0.73 1.60 6.50", "Ta 0.73 5.29 6.61", "N 2.20 9.72 7.17", "Ta 2.20 13.41 7.18", "N 2.20 3.91 7.52", "Ta 2.20 7.59 7.75", "Ta 2.20 1.78 8.15", "N 3.67 12.05 8.18", "N 0.73 6.22 8.66", "Ta 3.67 9.90 8.85", "N 0.73 0.45 9.14", "Ta 0.73 4.04 9.17", "Ta 2.20 12.30 9.83", "N 2.20 8.52 9.84", "N 2.20 2.74 10.05", "Ta 2.20 6.34 10.37", "Ta 2.20 0.72 10.82", "N 3.67 10.92 10.83", "N 0.73 4.91 11.06", "Ta 3.67 8.65 11.55", "N 2.20 13.41 11.62", "Ta 2.20 3.64 12.00", "N 2.20 7.23 12.37", "Ta 2.20 11.11 12.46", "Ta 0.73 0.55 13.40", "N 0.73 4.28 13.47", "N 3.67 10.04 13.65", "Ta 0.73 6.48 13.88", "N 2.20 1.86 14.50", "Ta 3.67 12.21 14.55", "Ta 2.20 4.03 14.99", "N 2.20 7.63 15.00", "Ta 2.20 9.76 15.34", "N 2.20 13.57 15.47", "N 0.73 5.37 15.97", "Ta 0.73 1.72 16.07", "N 3.67 11.14 16.42", "Ta 3.67 7.48 16.56", "N 2.20 3.08 17.04", "Ta 3.67 13.35 17.10", "N 2.20 8.86 17.48", "Ta 2.20 5.18 17.65", "Ta 2.20 10.98 18.06", "N 0.73 0.76 18.07", "N 0.73 6.55 18.61", "Ta 0.73 2.89 18.72", "N 3.67 12.36 19.04", "Ta 3.67 8.68 19.16", "N 2.20 4.24 19.71", "Ta 2.20 0.56 19.72", "N 2.20 10.05 20.06", "Ta 2.20 6.38 20.29", "Ta 2.20 12.19 20.69", "N 0.73 1.91 20.72", "N 3.67 7.74 21.20", "Ta 0.73 4.06 21.40", "N 3.67 13.52 21.68", "Ta 3.67 9.92 21.72", "Ta 2.20 1.67 22.37", "N 2.20 5.45 22.38", "N 2.20 11.22 22.60", "Ta 2.20 7.63 22.91", "Ta 2.20 13.24 23.36", "N 0.73 3.04 23.37", "N 3.67 9.06 23.60", "Ta 0.73 5.31 24.09", "N 2.20 0.55 24.17", "Ta 2.20 10.33 24.54", "N 2.20 6.74 24.91", "Ta 2.20 2.85 25.00"]}, "notes_on_the_results": {"doubts": ["In r²SCAN, PBEsol and RPBE the cleaved cell is spin-polarised."]}, "run_times": ["search for the boundary's low forms, on the learned potential NEP89 (in LAMMPS) and the learned potential PET-MAD, 4 runs: 1,044 to 1,347 s each on 16 vCPUs (AMD EPYC).", "r²SCAN relaxation of the bulk, in our DFT code (2 atoms): 33 s on 16 vCPUs (AMD EPYC).", "r²SCAN relaxation of one form of the boundary, with single points of it and of the perfect crystal, in our DFT code, 4 runs (92 to 96 atoms): 1,032 to 1,685 s each on 16 vCPUs (AMD EPYC 9755, Intel Xeon 6975P-C).", "r²SCAN single points of the bicrystal and the perfect crystal, in our DFT code, in which at least one calculation stopped for want of memory: 2,387 s on 16 vCPUs (Intel Xeon 6975P-C).", "r²SCAN single points of the bicrystal and the perfect crystal, in our DFT code (92 atoms): 2,778 s on 32 vCPUs (AMD EPYC 9755).", "search for the weakest cut, on the learned potential PET-MAD, 2 runs (92 to 184 atoms): 81 to 298 s each on 16 vCPUs (AMD EPYC, Intel Xeon).", "r²SCAN relaxation and single point of the cleaved cell, in our DFT code, 2 runs (92 atoms): 12,343 to 14,877 s each on 32 vCPUs (AMD EPYC 9755, Intel Xeon).", "search for the weakest cut, by annealing on broken bonds and then on the learned potential PET-MAD, 2 runs (92 to 184 atoms): 129 to 244 s each on 16 vCPUs (Intel Xeon).", "r²SCAN relaxation and single point of the cleaved cell, in our DFT code, 3 runs (54 to 184 atoms): 196 to 792 s each on one H100.", "r²SCAN single point of the bicrystal, on the k-points of its wider cleaved cell, in our DFT code (92 atoms): 103 s on one H100.", "PBEsol relaxation of the bulk, in our DFT code (2 atoms): 27 s on 16 vCPUs (AMD EPYC).", "PBEsol single points of the bicrystal and the perfect crystal, in our DFT code (92 atoms): 43 s on one H100.", "PBEsol single point of the cleaved cell, in our DFT code (184 atoms): 146 s on one H100.", "PBEsol single point of the bicrystal, on the k-points of its wider cleaved cell, in our DFT code (92 atoms): 55 s on one H100.", "RPBE relaxation of the bulk, in our DFT code (2 atoms): 26 s on 16 vCPUs (AMD EPYC).", "RPBE single points of the bicrystal and the perfect crystal, in our DFT code (92 atoms): 50 s on one H100.", "RPBE single point of the cleaved cell, in our DFT code (184 atoms): 94 s on one H100.", "RPBE single point of the bicrystal, on the k-points of its wider cleaved cell, in our DFT code (92 atoms): 57 s on one H100.", "r²SCAN single points of the bicrystal and the perfect crystal, in our DFT code, 2 runs (92 to 96 atoms): 84 to 99 s each on one H100.", "search for the perfect crystal's weakest flat cut, on the learned potential PET-MAD (54 atoms): 26 s on 8 vCPUs (AMD EPYC)."]}